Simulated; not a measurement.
{"material": "P6₃/mmc Zr(0001) on Cmcm InVO₄(010)", "family": "metals on semiconductors and insulators", "design": {"substrate": "InVO4", "film": "Zr", "fit": 1}, "method": "One abrupt interface between two stoichiometric slabs in vacuum, at 0 K, with the film strained to the substrate. The bulk runs that line the slabs up are on that build too, but HSE06's edges are from an earlier one, and keep the places that they have there against the middle of r²SCAN+rVV10's gap. Indices are on the axes of each space group's standard setting. Each crystal was relaxed beforehand in r²SCAN+rVV10 in VASP. The learned potential PET-MAD ranked its faces and endings, and with D3 chose the arrangement, and but for magnetic metals and some other magnets set the film's thinning and inner displacements and each slab's far face, which DFT holds as they are. On earlier builds of our DFT code (PAW, 480 eV, dipole correction), r²SCAN+rVV10 first relaxed up to 6 Å on each side of the interface, and the same atoms of each slab alone, for up to three pairs of endings. The values are those of the pair with the highest work of separation less the cost of its two cuts, which is the potential's less what the bare slabs gain in DFT. Band edges are those of the unstrained bulk crystals in HSE06, plus any spin–orbit shift, lined up by the atoms' potentials in each slab's middle, and followed to the interface along any field there. The spin–orbit shifts of InVO₄ are from r²SCAN in VASP.", "check_against_measurements": {"summary": "The barriers were compared with published measurements on 249 pairs, whatever face was measured and with a pair's two barriers related by its measured gap, and were 0.45 eV off for electrons and 0.53 for holes (root mean square), with the largest misses on wide gaps. Their differences between two substrates under one metal beat predicting none, though for electrons only narrowly without the gaps of over 5 eV, but those between two metals on one substrate didn't: they were 0.44 eV off against 0.38, though 70% of those measured at 0.2 eV or more had the right sign. The works were compared with those of 62 pairs, mostly from liquid drops on ceramics or glass and then raised by 28% (the median by which the solid metals' calculated surface energies exceed their liquids' measured surface tensions), and were 0.76 J/m² too high on average, most of all on nitrides, SiC and diamond, and their differences were worse than predicting none (1.04 against 0.54 J/m²). The dipole is unchecked. Where two metals' barriers were calculated to differ by 0.65 eV or more, the measured difference was typically a third of that, so a ranking of metals is the calculation's, and may not hold in real contacts. The 25 electron barriers that were calculated at 0.6 eV or less, with 1.5 eV or more for holes, were 0.5 eV too low on average. About a fifth of the library was added after this comparison: most of its magnets, ordered alloys and semimetals, every crystal of over 24 atoms, and those with Pr, Nd or a noble gas. Eleven electron barriers with those metals, seven of them Cr's, were then 0.77 eV off, or 0.43 without Cr on BN, which was 2.2 eV too low. Three more were stopped unfinished.", "properties": {"electron barrier": {"bar": "missed, with an error in a change of substrate of 0.63 eV, against a bar of 0.40 and 1.31 for predicting no change", "least_change_taken_as_resolved": "0.65 eV"}, "hole barrier": {"bar": "missed, with an error in a change of substrate of 0.80 eV, against a bar of 0.40 and 1.71 for predicting no change", "least_change_taken_as_resolved": "0.8 eV"}}, "failed": {"a barrier's change between two metals on one substrate": "an error of 0.44 eV, against a bar of 0.40 and 0.38 for predicting no change", "work of separation": "an error in a change of 1.04 J/m², against a bar of 0.45 and 0.54 for predicting no change"}}, "known_limit": "Against measurements of liquid metals on crystals with a gap, this method's works of separation did worse than predicting no change. They are those of ideal, clean faces, and can be many times the measured ones, above all on diamond, SiC and nitrides.", "warnings": ["Nothing tests how far the two crystals would react in time, or whether this interface could be grown. Other faces, endings or oxygen contents can give very different values."], "caution": "Some of these results are doubtful; see the notes after them.", "substrate": {"formula": "InVO4", "space_group": "Cmcm", "lattice_lengths_A": [5.751, 8.446, 6.621], "face": "(010)", "cells_in_the_ending": 1, "outer_planes_before_relaxing": "O₂, V at 0.9 Å, In₂O₂ at 2.0 Å, O₂ at 2.3 Å", "on_the_relaxed_bare_face": "each element's outermost atom lies at a depth of 0.0 Å for O, 1.1 Å for V and 2.0 Å for In", "hse06_gap_eV": 4.65, "r2scan_rvv10_gap_without_spin_orbit_coupling_eV": 3.53, "spin_orbit_coupling_included": true, "bare_ionisation_energy_eV": 9.63, "bare_electron_affinity_eV": 4.98}, "film": {"formula": "Zr", "space_group": "P6_3/mmc", "lattice_lengths_A": [3.236, 3.236, 5.14], "face": "(0001)", "cells_in_the_ending": 1, "outer_planes_before_relaxing": "Zr, Zr at 2.6 Å", "note": "The lattice lengths are the unstrained crystal's, and the bare levels the strained film's.", "bare_work_function_eV": 4.32}, "fit": "4 cells of Zr(0001) on 1 of InVO₄(010), with [1-100] along [100], in 38.1 Å² and 80 atoms; the film is strained by +2.6% and +2.3% in the plane and −1.5% along its normal", "values": {"electron_barrier_eV": 1.32, "hole_barrier_eV": 3.33, "work_of_separation_J_per_m2": 4.05, "shortest_distance_across_A": 2.07, "interface_dipole_eV": -1.98}, "standard_errors": {}, "definitions": {"electron_barrier_eV": "The substrate's conduction edge less the Fermi level.", "hole_barrier_eV": "The Fermi level less the substrate's valence edge.", "work_of_separation_J_per_m2": "The energy to part the interface into two relaxed slabs, with the film still strained.", "shortest_distance_across_A": "The shortest distance between an atom of the substrate and one of the film.", "interface_dipole_eV": "How far joining raises the film's levels against the substrate's, from where a common vacuum level puts them."}, "search": ["the learned potential PET-MAD, with D3's dispersion, relaxed 32 placings, and has a work of separation of 3.97 J/m² for this one", "InVO₄ ends, before relaxing and in one cell of its face, in O₂, V at 0.9 Å, In₂O₂ at 2.0 Å, O₂ at 2.3 Å", "Zr ends, before relaxing and in one cell of its face, in Zr, Zr at 2.6 Å"], "other_endings": [], "bonding": "shortest distance across 2.07 Å (Zr–O, the film's atom first); contacts within 1.17 times their covalent radii and 0.7 Å of both atoms' shortest: Zr–O 21.0 per nm² at 2.07–2.29 Å, Zr–V 2.6 per nm² at 2.71 Å", "structure": {"cell_A": [[5.751, 0.0, 0.0], [0.0, 6.621, 0.0], [0.0, 0.0, 46.08]], "symbols": "O O V O O In In O O V O O O O V O O In In O O V O O O O V O O In In O O V O O O O V O O In In O O V O O O O V O O In In O O V O O Zr Zr Zr Zr Zr Zr Zr Zr Zr Zr Zr Zr Zr Zr Zr Zr Zr Zr Zr Zr", "substrate_atoms": 60, "positions_from_the_learned_potential_A": [[2.88, 3.61, 7.1], [2.88, 6.29, 7.08], [2.87, 4.96, 7.98], [4.42, 4.97, 9.03], [1.31, 4.97, 9.0], [5.74, 3.35, 9.32], [5.74, 6.58, 9.31], [1.34, 1.65, 9.37], [4.4, 1.66, 9.36], [2.87, 1.66, 10.32], [2.87, 2.99, 11.3], [2.87, 0.32, 11.3], [0.0, 3.58, 11.42], [0.0, 6.35, 11.42], [0.0, 4.97, 12.32], [1.48, 4.97, 13.28], [4.28, 4.97, 13.28], [2.88, 3.31, 13.46], [2.88, 0.0, 13.46], [4.28, 1.66, 13.64], [1.48, 1.66, 13.64], [0.0, 1.66, 14.62], [0.0, 3.03, 15.57], [0.0, 0.28, 15.57], [2.88, 3.59, 15.57], [2.88, 6.34, 15.57], [2.88, 4.97, 16.52], [4.35, 4.97, 17.5], [1.4, 4.97, 17.5], [0.0, 3.31, 17.68], [0.0, 0.0, 17.68], [1.4, 1.66, 17.87], [4.35, 1.66, 17.87], [2.88, 1.66, 18.85], [2.88, 3.03, 19.79], [2.88, 0.28, 19.79], [0.0, 3.59, 19.8], [0.0, 6.34, 19.8], [0.0, 4.97, 20.74], [1.48, 4.97, 21.72], [4.28, 4.97, 21.72], [2.88, 3.31, 21.91], [2.88, 0.0, 21.91], [4.28, 1.66, 22.09], [1.48, 1.66, 22.09], [5.74, 1.66, 23.08], [5.7, 3.04, 24.02], [5.7, 0.27, 24.03], [2.98, 3.61, 24.02], [2.98, 6.33, 24.02], [3.0, 4.97, 24.94], [4.41, 4.97, 26.13], [1.53, 4.97, 25.89], [0.15, 3.3, 26.12], [0.15, 0.01, 26.13], [1.66, 1.66, 25.56], [4.45, 1.66, 26.43], [2.61, 1.66, 26.93], [3.24, 3.22, 27.9], [3.25, 0.1, 27.9], [1.41, 0.02, 39.0], [2.37, 4.98, 36.61], [1.41, 0.02, 34.03], [2.44, 4.98, 31.54], [1.57, 0.01, 29.12], [1.41, 3.33, 39.0], [2.37, 1.67, 36.61], [1.41, 3.33, 34.03], [2.39, 1.67, 31.58], [1.57, 3.32, 29.13], [4.28, 1.68, 39.0], [5.25, 0.02, 36.61], [4.29, 1.68, 34.03], [5.21, 6.61, 31.44], [4.72, 1.66, 28.62], [4.28, 4.99, 39.0], [5.25, 3.33, 36.61], [4.29, 4.99, 34.03], [5.21, 3.36, 31.43], [4.33, 4.97, 28.39]], "relaxed_positions_A": [[2.88, 3.61, 7.1], [2.88, 6.29, 7.08], [2.87, 4.96, 7.98], [4.42, 4.97, 9.03], [1.31, 4.97, 9.0], [5.74, 3.35, 9.32], [5.74, 6.58, 9.31], [1.34, 1.65, 9.37], [4.4, 1.66, 9.36], [2.87, 1.66, 10.32], [2.87, 2.99, 11.3], [2.87, 0.32, 11.3], [0.0, 3.58, 11.42], [0.0, 6.35, 11.42], [0.0, 4.97, 12.32], [1.48, 4.97, 13.28], [4.28, 4.97, 13.28], [2.88, 3.31, 13.46], [2.88, 0.0, 13.46], [4.28, 1.66, 13.64], [1.48, 1.66, 13.64], [0.0, 1.66, 14.62], [0.0, 3.03, 15.57], [0.0, 0.28, 15.57], [2.88, 3.59, 15.57], [2.88, 6.34, 15.57], [2.88, 4.97, 16.52], [4.35, 4.97, 17.5], [1.4, 4.97, 17.5], [0.0, 3.31, 17.68], [0.0, 0.0, 17.68], [1.4, 1.66, 17.87], [4.35, 1.66, 17.87], [2.88, 1.66, 18.85], [2.88, 3.03, 19.79], [2.88, 0.28, 19.79], [0.0, 3.59, 19.8], [0.0, 6.34, 19.8], [0.0, 4.97, 20.74], [1.48, 4.97, 21.72], [4.28, 4.97, 21.72], [2.88, 3.31, 21.91], [2.88, 0.0, 21.91], [4.28, 1.66, 22.09], [1.48, 1.66, 22.09], [5.74, 1.66, 23.09], [5.69, 3.03, 24.03], [5.69, 0.28, 24.03], [2.98, 3.61, 24.0], [2.98, 6.33, 24.0], [2.98, 4.97, 24.93], [4.37, 4.97, 26.13], [1.49, 4.97, 25.84], [0.12, 3.29, 26.17], [0.12, 0.03, 26.17], [1.64, 1.66, 25.5], [4.43, 1.66, 26.43], [2.54, 1.66, 26.91], [3.2, 3.2, 27.87], [3.2, 0.12, 27.87], [1.49, 0.0, 38.95], [2.46, 4.97, 36.56], [1.5, 0.0, 33.98], [2.5, 4.97, 31.52], [1.53, -0.05, 29.09], [1.49, 3.31, 38.95], [2.46, 1.66, 36.56], [1.5, 3.31, 33.98], [2.49, 1.66, 31.53], [1.53, 3.36, 29.09], [4.37, 1.66, 38.95], [5.33, 0.0, 36.56], [4.37, 1.66, 33.98], [5.29, 6.6, 31.44], [4.61, 1.66, 28.66], [4.37, 4.97, 38.95], [5.33, 3.31, 36.56], [4.37, 4.97, 33.98], [5.29, 3.34, 31.44], [4.24, 4.97, 28.42]], "largest_force_eV_per_A": 0.016}, "notes_on_the_results": {"warnings": ["Alone, the slab of InVO₄ has states deep in its gap, as a face that isn't fully reconstructed does. Its bare levels, the dipole and the work may therefore be far from a real surface's, and so may the line-up where the crystals hardly bond."]}, "run_times": ["structure search with the learned potential PET-MAD and D3 (80 atoms): 139 s on 16 vCPUs (AMD EPYC).", "r²SCAN+rVV10 potentials and edges of a bulk crystal in our DFT code (12 atoms): 9 s on 16 vCPUs (AMD EPYC).", "HSE06 band edges of a bulk crystal in our DFT code (12 atoms): 11 s on 16 vCPUs (Intel Xeon).", "r²SCAN+rVV10 relaxation of a slab in our DFT code, 2 runs (60 to 80 atoms): 100 to 415 s each on 16 vCPUs (Intel Xeon).", "r²SCAN+rVV10 single point of a slab in our DFT code, 2 runs (60 to 80 atoms): 113 to 208 s each on 16 vCPUs (AMD EPYC, Intel Xeon).", "r²SCAN+rVV10 relaxation of a slab in our DFT code (20 atoms): 123 s on 16 vCPUs (Intel Xeon).", "r²SCAN+rVV10 single point of a slab in our DFT code (20 atoms): 117 s on 16 vCPUs (Intel Xeon).", "r²SCAN+rVV10 single point of a slab in our DFT code, 2 runs (60 to 80 atoms): 77 to 173 s each on 16 vCPUs (Intel Xeon).", "r²SCAN+rVV10 single point of a slab in our DFT code, 2 runs (20 atoms): 30 to 47 s each on 8 vCPUs (AMD EPYC, Intel Xeon).", "potentials and band edges of a bulk crystal in our DFT code, in r²SCAN+rVV10 (12 atoms): 4 s on 16 vCPUs (AMD EPYC).", "r²SCAN+rVV10 relaxation of a slab in our DFT code (20 atoms): 48 s on 8 vCPUs (Intel Xeon).", "HSE06 band edges of InVO₄, at listed points and over the zone, in our DFT code (12 atoms): 16 s on 16 vCPUs (AMD EPYC)."]}